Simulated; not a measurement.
{"property": "how strain changes a point defect's energies", "host": "α-quartz", "formula": "SiO2", "defect": "B on a site of Si paired with an interstitial F", "symbol": "B_Si–F_i", "method": "Plane-wave PAW DFT, in a supercell of 144 sites with one k-point away from Γ, Gaussian smearing of 0.01 eV and no symmetry, at 0 K and without vibrations, dispersion or spin–orbit coupling. Each charge starts from its own lowest site, structure and spin, which a search of many sites, rebonded shapes and random moves had found in r²SCAN and HSE06, without strain and with an older build. HSE06 relaxed the atoms to 0.005 eV/Å without strain, and to 0.01 at each strain of the series. DD-r²SCAN and r²SCAN each moved the atoms again, without strain. Each method has its own lattice and elastic constants, and its cutoff's middle is 510 eV in HSE06, 570 eV in DD-r²SCAN and 570 eV in r²SCAN. DD-r²SCAN is a dielectric-dependent global hybrid on r²SCAN, whose 41.7% of exact exchange is the inverse of r²SCAN's optical permittivity. G₀W₀ gives only the slope of the host's gap, on r²SCAN's orbitals and lattice and among 4×4×2 k-points, and warned that its gap or screening isn't converged. Each relaxed cell was searched for lower electronic states, with an open shell's net spin held. A strained one starts from the unstrained structure and magnetic order, so another form may come lower under strain. Dipoles come from the stress less the perfect supercell's, averaged over the defect's own symmetry. Charged formation energies have Kumagai and Oba's correction, with r²SCAN's static permittivity and its slope in the strain. Their dipoles take the band edge's own slope, in place of the program's estimated offset.", "known_error": "Against measurements, and as a share of their mean size, HSE06 missed the volumes of 12 dopants in Si, Ge, GaAs and diamond by 20% on average, the pressure shifts of 16 levels in Si, Ge, GaAs and InP by 19%, and the traceless dipoles of 6 defects in Si and diamond by 26%, with every clear sign right. Most of those levels' shifts are largely the band's own. No other host was checked, and so no oxide or nitride.", "definitions": "Strain and stress are positive in tension. The conventional cell's a lies along x and its b in the plane of x and y, and tensors are listed as xx, yy, zz, yz, xz and xy. The elastic dipole is minus the formation energy's slope in the strain, with the atoms' chemical potentials fixed. The relaxation volume is that energy's slope in the pressure, where 1 Å³ is 6.24 meV/GPa. It's the crystal's change of volume at a fixed number of sites. An atom's listed neighbours are only its nearest, and may leave out bonds that are over about a tenth longer. A charged defect's values depend on where its electrons go, and have the Fermi level tied to the valence band's top unless they name the conduction band. Where a strain splits either edge, dipoles and slopes take its mean, while the series takes the highest valence state and the lowest conduction one. Under biaxial strain the crystal is a film on the named plane with a free face, and under uniaxial stress a bar along the named direction with free sides, both by linear elasticity. Slopes are for the printed orientation under each equivalent plane or direction. The series takes at each sign the one that lowers the energy most, as if the defect could turn. The values hold only for the printed form and its copies under the host's symmetry. Any form on an unlike site or along an unlike bond wasn't strained, though it can lie close in energy and have slopes of the other sign.", "notes": ["In this host relaxation volumes, and the slopes that follow from them, can depend on the supercell's size. In r²SCAN a larger supercell changed 5 of 14 tested states' relaxation volumes in this host by 12 to 26%.", "A charged state's volume from the pressure series' energies is rough in this host. A level that involves a strongly relaxed state can depend on the cell. ", "By the search it can also take the charge -2 and 0, at which it wasn't strained.", "All the methods share a supercell and k-point that needn't have the host's symmetry. Where an unpaired electron has nearly equal orbitals to choose from, that can pick one or turn the dipole."], "host_crystal": {"space_group": "P3_221", "a_b_c_Å": {"HSE06": [4.982, 4.982, 5.467], "DD-r²SCAN": [4.904, 4.904, 5.392], "r²SCAN": [4.919, 4.919, 5.416]}, "volume_per_atom_Å3": {"HSE06": 13.06, "DD-r²SCAN": 12.48, "r²SCAN": 12.61}, "bulk_modulus_GPa": {"HSE06": 32, "DD-r²SCAN": 36, "r²SCAN": 38}, "elastic_constants_in_HSE06_GPa": {"C11": 87, "C12": -3, "C13": 7, "C14": 20, "C24": -20, "C33": 94, "C44": 55, "C56": 20, "C66": 45}, "band_gap_eV": {"HSE06": 7.7, "DD-r²SCAN": 10.63, "r²SCAN": 6.61}, "gap_under_pressure_meV_per_GPa": {"HSE06": 105.0, "DD-r²SCAN": 129.0, "r²SCAN": 93.1, "G₀W₀": 77.2}, "dipole_to_add_per_unit_charge_for_the_conduction_band_in_HSE06_eV": [3.5, 3.5, 3.0, 0.0, 0.0, 0.0]}, "states": [{"charge": -1, "net_spin_μB": 1, "structure_in_HSE06": {"point_group_within_0.04_Å": "1", "in_words": "One B has 3 O at 1.36 to 1.37 Å, and lies 0.65 Å from a site of Si, which in the perfect crystal has 4 neighbours at a mean 1.61 Å. One F lies between the sites, with 1 Si at 1.63 Å. One O has 1 Si at 1.68 Å, 1 Si at 1.85 Å and 1 O at 2.00 Å, and lies 0.51 Å from a site of O, which in the perfect crystal has 2 neighbours at a mean 1.61 Å. A site of O, which in the perfect crystal has 2 neighbours at a mean 1.61 Å, is empty, with 1 Si at 1.53 Å and 1 B at 2.27 Å from its middle. In all, the count of empty sites is 1, and that of guests and atoms off their own sites 4. The host's other largest moves are O by 0.35 Å. The largest moments, in μB, are 0.48 on O and 0.47 on O.", "nearest_atoms_Å": ["O 0.03 -1.93 1.75", "O -0.41 -0.11 1.05", "B -0.88 1.32 -1.82", "F 1.17 0.20 -0.68", "O -1.40 2.06 -0.80", "O 0.11 1.79 -2.63", "O -1.46 0.12 -2.10", "Si 0.90 -0.94 0.45", "Si -1.40 -1.18 2.20"]}, "Bader_charges_and_volumes_in_HSE06": "B +2.46 e and 1.4 Å³; F -0.88 e and 15.6 Å³; O -1.26 e and 15.6 Å³; the perfect host's O -1.68 e and 18.2 Å³; the perfect host's Si +3.35 e and 2.7 Å³", "elastic_dipole_eV": {"HSE06": [1.7, 0.1, 1.7, -1.9, 1.8, 0.4], "DD-r²SCAN": [2.3, -0.4, 2.0, -1.6, 1.6, 1.2], "r²SCAN": [2.8, -0.4, 2.0, -1.3, 1.7, 1.3]}, "relaxation_volume_Å3": {"HSE06": 5.6, "DD-r²SCAN": 5.5, "r²SCAN": 6.1}, "relaxation_volume_with_the_Fermi_level_at_the_conduction_band_Å3": {"HSE06": -11.2, "DD-r²SCAN": -15.2, "r²SCAN": -8.8}, "slopes_of_the_formation_energy": {"meV_per_%_of_biaxial_strain": {"(0 0 1)": {"HSE06": -15, "DD-r²SCAN": -16, "r²SCAN": -20}}, "meV_per_%_of_strain_under_uniaxial_stress": {"[1 0 0]": {"HSE06": -23, "DD-r²SCAN": -29, "r²SCAN": -32}, "[1 1 0]": {"HSE06": 3, "DD-r²SCAN": -1, "r²SCAN": -5}, "[0 1 0]": {"HSE06": -2, "DD-r²SCAN": 10, "r²SCAN": 12}}}}], "agreement_of_the_methods": "Each of the defect's volumes and slopes has 3 methods. Of the 5 that aren't close to zero, they differ on the sign of 1 (the uniaxial slope for the charge -1 on [0 1 0]), and their range is a median 28% of the largest size.", "series_in_HSE06": {"hydrostatic_pressure": {"volume_change_%": [-1.5, 0.0, 1.5], "pressure_GPa": [0.52, 0.0, -0.45], "band_gap_eV": [7.754, 7.702, 7.649], "charge_-1": {"change_in_formation_energy_meV": [18, 0, -19], "mean_distance_from_B_to_its_3_nearest_O_Å": [1.365, 1.365, 1.365], "mean_distance_from_F_to_its_1_nearest_Si_Å": [1.632, 1.632, 1.633]}}, "biaxial_strain_on_(0 0 1)": {"strain_%": [-2.0, -1.0, 0.0, 1.0, 2.0], "stress_GPa": [-1.82, -0.88, 0.0, 0.78, 1.53], "volume_change_per_unit_strain": 1.85, "band_gap_eV": [7.834, 7.768, 7.702, 7.633, 7.55], "rise_of_the_valence_top_beyond_its_mean_slope_meV": [-1, -1, 0, 4, 21], "charge_-1": {"change_in_formation_energy_meV": [31, 15, 0, -19, -54], "mean_distance_from_B_to_its_3_nearest_O_Å": [1.364, 1.365, 1.365, 1.365, 1.365], "mean_distance_from_F_to_its_1_nearest_Si_Å": [1.632, 1.632, 1.632, 1.633, 1.634]}}, "uniaxial_stress_along_[1 0 0]_unless_another_is_named": {"strain_%": [-1.0, 0.0, 1.0], "stress_GPa": [-0.8, 0.0, 0.8], "volume_change_per_unit_strain": 0.89, "band_gap_eV": [7.733, 7.702, 7.657], "rise_of_the_valence_top_beyond_its_mean_slope_meV": [0, 0, 13], "charge_-1": {"direction": ["[1 1 0]", null, "[1 0 0]"], "change_in_formation_energy_meV": [0, 0, -33], "mean_distance_from_B_to_its_3_nearest_O_Å": [1.364, 1.365, 1.365], "mean_distance_from_F_to_its_1_nearest_Si_Å": [1.632, 1.632, 1.633]}}}, "run_times": ["HSE06 relaxation and search for lower states of the perfect supercell, in the DFT code (144 atoms): 24 s on one H200.", "HSE06 relaxation and search for lower states, in the DFT code (145 atoms): 32 s on one H200.", "HSE06 relaxations and searches for lower states under strain of the perfect supercell, in the DFT code, 2 runs (144 atoms): 36 to 37 s each on one H100.", "HSE06 relaxations and searches for lower states under strain of the perfect supercell, in the DFT code, 2 runs (144 atoms): 39 to 68 s each on one H200.", "HSE06 relaxations and searches for lower states under strain, in the DFT code (145 atoms): 157 s on one H200.", "DD-r²SCAN relaxation and search for lower states of the perfect supercell, in the DFT code (144 atoms): 47 s on one H200.", "DD-r²SCAN relaxation and search for lower states, in the DFT code (145 atoms): 45 s on one H200.", "r²SCAN relaxation and search for lower states of the perfect supercell, in the DFT code (144 atoms): 97 s on 8 vCPUs (AMD EPYC).", "r²SCAN relaxation and search for lower states, in the DFT code (145 atoms): 381 s on 8 vCPUs (Intel Xeon)."]}